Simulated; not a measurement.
{"capacitor": "A film of polar (Pca2₁) ZrO₂ (001), 8 cation planes thick, at the polar bulk's lattice, between Pt(111) electrodes", "model": "It's a periodic stack at 0 K, which starts as one domain with abrupt, coherent interfaces, though the search may move their outermost anions. One slab of the electrode joins the film's top to the next image's bottom, which shorts the capacitor. The cell's area is 26.7 Å², each plane has 2 of the film's cations, and the electrodes are strained onto it. Unless a change is named, the film starts stoichiometric, with each face ending in half of a plane of O, one for each outermost cation. Polarisation is counted from the cubic fluorite's, with every O kept between its two planes of cations.", "method": "Plane-wave PAW DFT in VASP 6.6.1 at 520 eV, with 6 irreducible k-points, Gaussian smearing of 0.15 eV and no spin. For each face the learned potential PET-MAD proposed structures, from a basin-hopping search of the registry and the outermost atoms' places, at one orientation of the electrode. Where it found several low ones, they were ranked by three DFT steps each, in a film of 6 cation planes whose middle was held as in the bulk. The whole stack's atoms and its third cell vector were then relaxed in r²SCAN+rVV10, with PET-MAD proposing the steps. Every other method is a single point on that structure. A barrier is the distance from the Fermi level to the film's band edge, extrapolated to its outermost cations along the straight line of the electrostatic potential at its middle's atoms, whose slope is the field. In a polar (001) fluorite that line is fitted with a tail from each face, which falls to 31% a plane, so its field is the one that the middle would have without the faces' distortions. r²SCAN+rVV10's edges are those of a crystal that repeats the film's middle, on a Γ-centred mesh and without spin–orbit coupling. Each other method's edges are those, moved by its difference from r²SCAN+rVV10 in the bulk. r²SCAN+rVV10, PBEsol, LDA and RPBE, whose gaps are too small, are each self-consistent in the whole stack, as is TASK, whose gap is wider. The values with HSE06's edges keep r²SCAN+rVV10's potential and Fermi level in the stack. Here HSE06 is also self-consistent in the whole stack, electrode included, on a coarser mesh of 2 irreducible k-points. Its difference from r²SCAN+rVV10 on that mesh is added to r²SCAN+rVV10's values on the usual one. A hybrid isn't reliable in metals, so neither HSE06 value is a reference for the other. As a second code, Quantum ESPRESSO 7.5 repeats PBEsol on the same structure and k-points, with PseudoDojo's norm-conserving pseudopotentials at 84 Ry.", "known_errors": "These ideal interfaces miss our marks against measured ones, which are rough, oxidised and full of defects. Our 52 barriers with HSE06's edges are a mean of 0.6 eV (28%) off, counting three that we couldn't calculate as wholly wrong, and their changes between electrodes 0.47 eV (94%), with 71% of signs right. In GaN the Fermi level always came out too near the valence band, by up to 1.2 eV. In our own tests, HSE06 in the whole stack differed from its edges alone by a mean of 0.15 eV, and by up to 0.7 (25%). An electrode twice as thick moved two stacks' barriers by up to 0.07 eV (3%), and Quantum ESPRESSO matched VASP's PBEsol barriers to a mean of 0.01 eV (under 1%). Faces of nearly the same energy can have very different barriers, and the search can miss a lower one. Between HfO₂, Hf₀.₅Zr₀.₅O₂ and ZrO₂ on one electrode, beyond the usual shift between those films, 30% of the barriers differed by over 0.25 eV (14% of their mean), and the worst by 2.5 eV, which can reverse the change on switching. So such a difference may come from the face that was found, and not from the film or electrode.", "numerical_checks": "The relaxation took 7 DFT points, and left a largest force of 0.021 eV/Å. With the faces' tails fitted, r²SCAN+rVV10's voltage across the film, as the top's barrier less the bottom's, is 0.41 V, where a plain line gives 0.09. A single point with spin ended with no moment over 0.05 µB. A finer k-mesh moves PBEsol's barriers by up to 0.008 eV (0.2% of its gap), and the voltage across the film from 0.410 to 0.400 V (by 2%).", "doubts": ["The electrode is strained by up to 5.3%."], "the_film's_bulk": {"lattice": "stress-free", "atoms_in_its_cell": 12, "that_cell's_r²SCAN+rVV10_edges_A": [5.269, 5.059, 5.081], "angles_deg": [90.0, 90.0, 90.0], "gaps_eV": {"r²SCAN+rVV10": 4.39, "PBEsol": 3.83, "LDA": 3.79, "RPBE": 3.93, "TASK": 5.1, "HSE06": 5.53}, "the_polar_phase's_r²SCAN+rVV10_polarisation_across_the_film_uC_per_cm2": 54.3, "its_PBEsol_optical_permittivity": 5.43}, "the_electrodes": {"crystal": "fcc Pt", "face": "Pt(111)", "r²SCAN+rVV10_bulk_a_b_c_A": [3.935, 3.935, 3.935], "principal_strains_to_fit_the_film_percent": [5.0, -5.3], "atomic_planes": 5, "atoms_in_its_first_plane": {"Pt": 4}}, "outcome_polarised_upwards": "It stays polar, with 108% of the bulk's polarisation across its middle.", "barriers_at_the_bottom_and_top_eV": {"HSE06's edges on r²SCAN+rVV10's line-up": {"for_electrons": [2.91, 3.32], "for_holes": [2.61, 2.2]}, "r²SCAN+rVV10": {"for_electrons": [2.5, 2.91], "for_holes": [1.88, 1.48]}, "PBEsol": {"for_electrons": [2.17, 2.58], "for_holes": [1.65, 1.24]}, "LDA": {"for_electrons": [2.13, 2.53], "for_holes": [1.65, 1.24]}, "RPBE": {"for_electrons": [2.21, 2.62], "for_holes": [1.71, 1.3]}, "TASK": {"for_electrons": [2.93, 3.36], "for_holes": [2.16, 1.74]}, "HSE06 in the whole stack": {"for_electrons": [3.04, 3.42], "for_holes": [2.48, 2.1]}, "PBEsol in Quantum ESPRESSO": {"for_electrons": [2.17, 2.59], "for_holes": [1.65, 1.24]}}, "upward_field_in_the_film_MV_per_cm": {"r²SCAN+rVV10": 2.3, "PBEsol": 2.3, "LDA": 2.3, "RPBE": 2.3, "TASK": 2.4, "HSE06 in the whole stack": 2.2, "PBEsol in Quantum ESPRESSO": 2.3}, "barriers_on_the_coarser_mesh_eV": {"r²SCAN+rVV10": {"for_electrons": [2.51, 2.92], "for_holes": [1.88, 1.46]}, "HSE06": {"for_electrons": [3.05, 3.43], "for_holes": [2.48, 2.09]}}, "notes_on_the_results": {"doubts": ["In this stack, the top electrode's plane 1, counted from the film, rearranged, with atoms 0.4 Å (rms) from its crystal's sites."]}, "run_times": ["search for an interface's structure with the learned potential PET-MAD, 2 runs (44 atoms): 177 to 280 s each on 32 vCPUs (AMD EPYC, Intel Xeon).", "first relaxation of a capacitor with the learned potential PET-MAD, 5 runs (56 to 68 atoms): 12 to 16 s each on 8 vCPUs (AMD EPYC, Intel Xeon).", "PBEsol single points of a capacitor, and of a crystal that repeats its film's middle, in Quantum ESPRESSO (68 atoms): 1,260 s on 32 vCPUs (AMD EPYC)."]}